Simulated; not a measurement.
{"formula": "LaPt2Ge3", "space_group": "I4/mmm", "property": "plasma frequency and Fermi velocity", "method": {"name": "r²SCAN", "program": "The DFT code and BoltzTraP2 26.3.1", "known_error": "In our tests on 28 metals, its plasma frequencies missed the measured ones by 13% in the median and were mostly too high, most of all in the magnets Fe and FeSn, at 1.7 and 2.6 times the measured."}, "notes": ["BoltzTraP2 interpolated the bands from 1368 irreducible k-points. The sums over the Fermi surface are at 300 K, without spin–orbit coupling. The plasma frequency is Drude's, unscreened. All electrons are taken to have one mean free path λ, which isn't calculated. Correlations that make electrons heavier are left out."], "structure": {"cell": {"a": 4.313, "c": 25.508}, "sites": [["La", "4e", 0, 0, 0.1499], ["Pt", "4d", 0, 0.5, 0.25], ["Pt", "4e", 0, 0, 0.402], ["Ge", "4e", 0, 0, 0.304], ["Ge", "8g", 0, 0.5, 0.0484]], "relaxed_in": "r²SCAN", "starting_structure": "a guess, made by putting other elements into a known structure and scaling its cell"}, "values": {"plasma_frequency_eV": 4.02, "rms_fermi_velocity_1e5_m_per_s": 4.66, "resistivity_times_mean_free_path_1e-16_ohm_m2": 15.3, "lowest_plasma_frequency_eV": 2.98, "highest_plasma_frequency_eV": 4.46, "resistivity_times_mean_free_path_along_best_axis_1e-16_ohm_m2": 12.7, "resistivity_times_mean_free_path_along_worst_axis_1e-16_ohm_m2": 25.4}, "ground_state": {"method": "r²SCAN", "program": "dft", "energy_above_hull_meV_per_atom": 75, "magnetic_order": "none"}, "notes_on_the_results": {"notes": ["The plasma frequency is 4.46 eV in the ab plane and 2.98 along c, with a root mean square of 4.02. On their own k-mesh, these sums have 0.56 states per eV and atom at the Fermi level.", "The resistivity times λ is 12.7 × 10⁻¹⁶ Ω m² in the ab plane and 25.4 along c, with a harmonic mean of 15.3."]}, "run_times": {"this_property": ["r²SCAN single point with band energies (12 atoms, 243 k-points, bands at 45 k-points): 15 s on 4 vCPUs (AMD EPYC).", "r²SCAN single point with band energies, 9 runs (12 atoms, 243 k-points): from 13 s (bands at 108 k-points) to 33 s (bands at 684 k-points) on 16 vCPUs, summing to 2.9 min.", "BoltzTraP2, band interpolation and Boltzmann transport, 5 runs (12 atoms): from 3 s (6 bands, 45 irreducible k-points) to 12 s (7 bands, 1,368 irreducible k-points) on 4 vCPUs (AMD EPYC), summing to 27 s.", "Together these used 49 vCPU-minutes."]}}